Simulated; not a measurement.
{"formula": "Zr4RuBi2", "space_group": "I4/mcm", "property": "Bader charges", "method": {"name": "r²SCAN, with Bader's analysis of the density", "program": "our DFT code", "known_error": "In our tests on over 100 crystals, our DFT code's and VASP's mean charges of an element differed by 0.01 e in the median, and by about 0.3 e at most, in perchlorates, where our DFT code's match a calculation with all the electrons."}, "notes": ["A Bader charge is not an oxidation state: in a salt it's usually smaller, and in an alloy it also counts how the atoms share the space.", "Our own script averages the atoms' charges, and gives any maximum of the density on a bond between two like atoms of a non-metal or metalloid to those atoms.", "Electrons between the atoms, as in an electride, count as an atom's unless the density has a maximum there.", "The values leave out spin–orbit coupling."], "caution": "The crystal's structure or ground state is in some doubt; see the notes after the results.", "structure": {"cell": {"a": 11.136, "c": 5.462}, "sites": [["Zr", "16k", 0.0831, 0.2002, 0], ["Ru", "4a", 0, 0, 0.25], ["Bi", "8h", 0.1412, 0.6412, 0]], "relaxed_in": "r²SCAN", "starting_structure": "a guess, made by putting other elements into a structure that a learned potential had relaxed, and scaling its cell"}, "values": {"mean_charges_e": {"Zr": 1.21, "Ru": -2.16, "Bi": -1.33}, "mean_basin_volumes_Å3": {"Zr": 17.4, "Ru": 23.5, "Bi": 38.2}}, "ground_state": {"method": "r²SCAN", "program": "our DFT code", "energy_above_hull_meV_per_atom": 49, "magnetic_order": "ferromagnetic", "kind_of_order_is_decided_in_this_method": false}, "notes_on_the_results": {"notes": ["The remaining notes are on the crystal's structure and ground state.", "The magnetic order is undecided, since the lowest states are too close to rank with confidence. DFT often gives a metal weak moments that the real one lacks, so this one's may not be real."]}, "run_times": {"this_property": ["Our DFT code, r²SCAN single point with Bader charges (14 atoms, 320 k-points, spin-polarised): 43 s on 16 vCPUs (Intel Xeon)."]}}